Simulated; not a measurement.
{"material": "Pbca PdSe₂(001) on Fm-3m Xe(110)", "family": "junctions of semiconductors and insulators", "design": {"substrate": "Xe", "film": "PdSe2", "fit": 1}, "method": "One abrupt interface between two stoichiometric slabs in vacuum, at 0 K, with the film strained to the substrate. Indices are on the axes of each space group's standard setting. Each crystal was relaxed beforehand in r²SCAN+rVV10 in VASP. The learned potential PET-MAD ranked its faces and endings, and with D3 chose the arrangement, and but for magnetic metals and some other magnets set the film's thinning and inner displacements and each slab's far face, which DFT holds as they are. r²SCAN+rVV10 in our DFT code (PAW, 480 eV, dipole correction) relaxed up to 6 Å on each side of the interface, and the same atoms of each slab alone, for up to three pairs of endings. The values are those of the pair with the highest work of separation less the cost of its two cuts, which is the potential's less what the bare slabs gain in DFT. Band edges are those of the unstrained bulk crystals in HSE06, plus any spin–orbit shift, lined up by the atoms' potentials in each slab's middle, and followed to the interface along any field there. The spin–orbit shifts of PdSe₂ are HSE06's own, on that build. They're how far the whole zone's edges move, against the mean potential, when the coupling is turned on. The spin–orbit shifts of Xe are from r²SCAN in VASP.", "check_against_measurements": {"summary": "The valence offsets were compared with published measurements on 103 pairs, whatever face was measured, and the conduction offsets on 40, many of them derived from measured gaps. They were 0.91 and 0.93 eV off (root mean square). Half of the valence offsets were within 0.38 eV, but 19 missed by over 1 eV, and the worst by 3.9 eV. Sorted afterwards, those with a face that is said to be made neutral by a partly filled plane, or with a warning of a field, did no better than predicting no change, and those with a gap of over 6 eV were about 1.2 eV off. The work and the dipole are unchecked. About a fifth of the library was added after this comparison: most of its magnets, ordered alloys and semimetals, every crystal of over 24 atoms, and those with Pr, Nd or a noble gas.", "properties": {"valence offset": {"bar": "missed, with a mean error in a change of 0.92 eV, against a bar of 0.35 and 1.76 for predicting no change", "least_change_taken_as_resolved": "0.95 eV"}, "conduction offset": {"bar": "missed, with a mean error in a change of 0.70 eV, against a bar of 0.35 and 1.42 for predicting no change", "least_change_taken_as_resolved": "0.95 eV"}}}, "known_limit": "Our DFT code often warns that a k-mesh, which is shifted off Γ, lacks the crystal's symmetry. For 107 bulk crystals with that warning, the HSE06 gaps were within 0.1 eV of VASP's. Its effect on the slabs is untested.", "warnings": ["Nothing tests how far the two crystals would react in time, or whether this interface could be grown. Other faces, endings or oxygen contents can give very different values."], "caution": "Some of these results are doubtful; see the notes after them.", "substrate": {"formula": "Xe", "space_group": "Fm-3m", "lattice_lengths_A": [6.121, 6.121, 6.121], "face": "(110)", "cells_in_the_ending": 1, "outer_planes_before_relaxing": "Xe, Xe at 2.2 Å", "hse06_gap_eV": 6.97, "r2scan_rvv10_gap_without_spin_orbit_coupling_eV": 6.83, "spin_orbit_coupling_included": true, "bare_ionisation_energy_eV": 7.96, "bare_electron_affinity_eV": 0.99}, "film": {"formula": "PdSe2", "space_group": "Pbca", "lattice_lengths_A": [5.777, 5.901, 7.745], "face": "(001)", "cells_in_the_ending": 1, "outer_planes_before_relaxing": "Se₂, Pd₂ at 0.7 Å, Se₂ at 1.4 Å", "on_the_relaxed_bare_face": "each element's outermost atom lies at a depth of 0.0 Å for Se and 0.7 Å for Pd", "note": "The lattice lengths are the unstrained crystal's, and the bare levels the strained film's.", "hse06_gap_eV": 0.6, "r2scan_rvv10_gap_without_spin_orbit_coupling_eV": 0.07, "spin_orbit_coupling_included": true, "bare_ionisation_energy_eV": 5.13, "bare_electron_affinity_eV": 4.53}, "fit": "3 cells of PdSe₂(001) on 4 of Xe(110), with [010] along [001], in 106.0 Å² and 144 atoms; the film is strained by +3.7% and −0.1% in the plane and −3.1% along its normal", "values": {"valence_offset_eV": 2.95, "conduction_offset_eV": -3.43, "work_of_separation_J_per_m2": 0.13, "shortest_distance_across_A": 3.83, "interface_dipole_eV": 0.12, "alignment": "straddling (type I), with the lower conduction edge in PdSe₂ and the higher valence edge in PdSe₂"}, "standard_errors": {}, "definitions": {"valence_offset_eV": "The film's valence edge less the substrate's.", "conduction_offset_eV": "The film's conduction edge less the substrate's.", "work_of_separation_J_per_m2": "The energy to part the interface into two relaxed slabs, with the film still strained.", "shortest_distance_across_A": "The shortest distance between an atom of the substrate and one of the film.", "interface_dipole_eV": "How far joining raises the film's levels against the substrate's, from where a common vacuum level puts them."}, "search": ["the learned potential PET-MAD, with D3's dispersion, relaxed 32 placings, and has a work of separation of 0.11 J/m² for this one", "PdSe₂ ends, before relaxing and in one cell of its face, in Se₂, Pd₂ at 0.7 Å, Se₂ at 1.4 Å"], "other_endings": [], "bonding": "shortest distance across 3.83 Å (Se–Xe, the film's atom first); contacts within 1.17 times their covalent radii and 0.7 Å of both atoms' shortest: none", "structure": {"cell_A": [[0.0, 6.121, 0.0], [-17.313, 0.0, 0.0], [0.0, 0.0, 56.0]], "symbols": "Xe Xe Xe Xe Xe Xe Xe Xe Xe Xe Xe Xe Xe Xe Xe Xe Xe Xe Xe Xe Xe Xe Xe Xe Xe Xe Xe Xe Xe Xe Xe Xe Xe Xe Xe Xe Se Se Pd Pd Se Se Se Se Pd Pd Se Se Se Se Pd Pd Se Se Se Se Pd Pd Se Se Se Se Pd Pd Se Se Se Se Pd Pd Se Se Se Se Pd Pd Se Se Se Se Pd Pd Se Se Se Se Pd Pd Se Se Se Se Pd Pd Se Se Se Se Pd Pd Se Se Se Se Pd Pd Se Se Se Se Pd Pd Se Se Se Se Pd Pd Se Se Se Se Pd Pd Se Se Se Se Pd Pd Se Se Se Se Pd Pd Se Se Se Se Pd Pd Se Se", "substrate_atoms": 36, "positions_from_the_learned_potential_A": [[-13.01, 0.0, 7.42], [-10.84, 3.06, 9.68], [-13.01, 6.12, 11.89], [-10.82, 3.06, 14.11], [-12.98, 0.0, 16.27], [-10.82, 3.06, 18.44], [-12.99, 6.1, 20.67], [-10.8, 2.97, 22.9], [-12.85, 5.98, 25.15], [-8.68, 0.0, 7.42], [-6.52, 3.06, 9.68], [-8.68, 6.12, 11.89], [-6.49, 3.06, 14.11], [-8.66, 0.0, 16.27], [-6.49, 3.06, 18.44], [-8.66, 6.1, 20.6], [-6.47, 3.05, 22.81], [-8.59, 5.99, 24.92], [-4.35, 0.0, 7.42], [-2.19, 3.06, 9.68], [-4.35, 6.12, 11.89], [-2.16, 3.06, 14.11], [-4.33, 0.0, 16.27], [-2.16, 3.06, 18.44], [-4.29, 0.02, 20.6], [-2.12, 3.16, 22.93], [-4.35, 0.12, 24.96], [-0.02, 0.0, 7.42], [-15.17, 3.06, 9.68], [-0.03, 6.12, 11.89], [-15.15, 3.06, 14.11], [0.0, 0.0, 16.27], [-15.15, 3.06, 18.44], [-17.28, 0.03, 20.7], [-15.12, 3.06, 23.03], [-0.04, 0.18, 25.23], [-7.32, 4.33, 48.58], [-5.71, 1.27, 48.58], [-5.1, 5.09, 47.83], [-2.16, 2.02, 47.83], [-2.83, 5.81, 47.21], [-4.43, 2.75, 47.21], [-5.72, 5.85, 44.83], [-7.32, 2.8, 44.84], [-2.19, 5.12, 44.17], [-5.08, 2.06, 44.18], [-4.44, 4.37, 43.48], [-2.83, 1.32, 43.49], [-7.33, 4.37, 41.11], [-5.71, 1.31, 41.11], [-5.08, 5.12, 40.42], [-2.19, 2.06, 40.42], [-2.83, 5.87, 39.73], [-4.44, 2.8, 39.73], [-5.71, 5.86, 37.35], [-7.33, 2.81, 37.36], [-2.19, 5.12, 36.67], [-5.08, 2.06, 36.67], [-4.44, 4.37, 35.98], [-2.83, 1.32, 35.98], [-7.33, 4.37, 33.6], [-5.71, 1.31, 33.6], [-5.08, 5.12, 32.91], [-2.19, 2.06, 32.92], [-2.83, 5.85, 32.25], [-4.43, 2.8, 32.25], [-5.71, 5.82, 29.88], [-7.31, 2.77, 29.89], [-2.21, 5.09, 29.26], [-5.05, 2.02, 29.26], [-4.43, 4.32, 28.51], [-2.83, 1.28, 28.51], [-13.09, 4.33, 48.58], [-11.48, 1.27, 48.58], [-10.87, 5.09, 47.83], [-7.93, 2.02, 47.83], [-8.6, 5.81, 47.21], [-10.2, 2.75, 47.21], [-11.49, 5.85, 44.83], [-13.09, 2.8, 44.84], [-7.96, 5.12, 44.17], [-10.85, 2.06, 44.18], [-10.21, 4.37, 43.48], [-8.6, 1.32, 43.49], [-13.1, 4.37, 41.11], [-11.48, 1.31, 41.11], [-10.85, 5.12, 40.42], [-7.96, 2.06, 40.42], [-8.6, 5.87, 39.73], [-10.21, 2.8, 39.73], [-11.49, 5.86, 37.35], [-13.1, 2.81, 37.36], [-7.96, 5.12, 36.67], [-10.85, 2.06, 36.67], [-10.21, 4.37, 35.98], [-8.6, 1.32, 35.98], [-13.1, 4.37, 33.6], [-11.48, 1.31, 33.6], [-10.85, 5.12, 32.91], [-7.96, 2.06, 32.92], [-8.6, 5.85, 32.25], [-10.21, 2.8, 32.25], [-11.48, 5.82, 29.86], [-13.08, 2.77, 29.88], [-7.98, 5.09, 29.26], [-10.82, 2.03, 29.25], [-10.19, 4.33, 28.49], [-8.59, 1.28, 28.52], [-1.55, 4.33, 48.58], [-17.25, 1.27, 48.58], [-16.64, 5.09, 47.83], [-13.7, 2.02, 47.83], [-14.37, 5.81, 47.21], [-15.97, 2.75, 47.21], [-17.26, 5.85, 44.83], [-1.55, 2.8, 44.84], [-13.74, 5.12, 44.17], [-16.62, 2.06, 44.18], [-15.98, 4.37, 43.48], [-14.37, 1.32, 43.49], [-1.55, 4.37, 41.11], [-17.25, 1.31, 41.11], [-16.62, 5.12, 40.42], [-13.73, 2.06, 40.42], [-14.37, 5.87, 39.73], [-15.98, 2.8, 39.73], [-17.26, 5.86, 37.35], [-1.56, 2.81, 37.36], [-13.74, 5.12, 36.67], [-16.62, 2.06, 36.67], [-15.98, 4.37, 35.98], [-14.37, 1.32, 35.98], [-1.55, 4.37, 33.6], [-17.25, 1.31, 33.6], [-16.62, 5.12, 32.91], [-13.73, 2.06, 32.92], [-14.37, 5.85, 32.25], [-15.98, 2.8, 32.25], [-17.26, 5.82, 29.87], [-1.55, 2.76, 29.88], [-13.75, 5.09, 29.27], [-16.59, 2.03, 29.27], [-15.96, 4.32, 28.53], [-14.38, 1.28, 28.53]], "relaxed_positions_A": [[-13.01, 0.0, 7.42], [-10.84, 3.06, 9.68], [-13.01, 6.12, 11.89], [-10.82, 3.06, 14.11], [-12.98, 0.0, 16.27], [-10.82, 3.06, 18.44], [-12.99, 6.07, 20.69], [-10.8, 2.98, 22.89], [-12.82, 5.95, 25.21], [-8.68, 0.0, 7.42], [-6.52, 3.06, 9.68], [-8.68, 6.12, 11.89], [-6.49, 3.06, 14.11], [-8.66, 0.0, 16.27], [-6.49, 3.06, 18.44], [-8.65, 6.11, 20.63], [-6.45, 3.05, 22.81], [-8.59, 5.97, 24.95], [-4.35, 0.0, 7.42], [-2.19, 3.06, 9.68], [-4.35, 6.12, 11.89], [-2.16, 3.06, 14.11], [-4.33, 0.0, 16.27], [-2.16, 3.06, 18.44], [-4.28, 0.0, 20.61], [-2.12, 3.16, 22.94], [-4.36, 0.14, 24.99], [-0.02, 0.0, 7.42], [-15.17, 3.06, 9.68], [-0.03, 6.12, 11.89], [-15.15, 3.06, 14.11], [0.0, 0.0, 16.27], [-15.15, 3.06, 18.44], [-17.29, 0.04, 20.71], [-15.11, 3.06, 23.02], [-0.05, 0.2, 25.29], [-7.32, 4.31, 48.58], [-5.71, 1.25, 48.58], [-5.1, 5.07, 47.82], [-2.16, 2.0, 47.82], [-2.82, 5.8, 47.21], [-4.43, 2.73, 47.21], [-5.72, 5.83, 44.83], [-7.32, 2.78, 44.83], [-2.19, 5.1, 44.17], [-5.08, 2.04, 44.17], [-4.44, 4.35, 43.48], [-2.83, 1.3, 43.48], [-7.32, 4.35, 41.11], [-5.71, 1.29, 41.1], [-5.08, 5.1, 40.41], [-2.19, 2.04, 40.42], [-2.83, 5.85, 39.73], [-4.44, 2.79, 39.73], [-5.71, 5.84, 37.35], [-7.33, 2.79, 37.35], [-2.19, 5.1, 36.66], [-5.08, 2.04, 36.67], [-4.44, 4.35, 35.97], [-2.83, 1.3, 35.98], [-7.32, 4.35, 33.6], [-5.71, 1.29, 33.6], [-5.08, 5.1, 32.91], [-2.19, 2.04, 32.91], [-2.83, 5.84, 32.23], [-4.43, 2.78, 32.23], [-5.71, 5.84, 29.85], [-7.31, 2.79, 29.86], [-2.2, 5.1, 29.22], [-5.05, 2.04, 29.23], [-4.42, 4.33, 28.49], [-2.83, 1.29, 28.48], [-13.09, 4.31, 48.58], [-11.48, 1.25, 48.58], [-10.87, 5.07, 47.82], [-7.93, 2.0, 47.82], [-8.59, 5.8, 47.21], [-10.2, 2.73, 47.21], [-11.49, 5.83, 44.83], [-13.09, 2.78, 44.83], [-7.96, 5.1, 44.17], [-10.85, 2.04, 44.17], [-10.21, 4.35, 43.48], [-8.6, 1.3, 43.48], [-13.09, 4.35, 41.11], [-11.48, 1.29, 41.1], [-10.85, 5.1, 40.41], [-7.96, 2.04, 40.42], [-8.6, 5.85, 39.73], [-10.21, 2.79, 39.73], [-11.48, 5.84, 37.35], [-13.1, 2.79, 37.35], [-7.96, 5.1, 36.66], [-10.85, 2.04, 36.67], [-10.21, 4.35, 35.97], [-8.6, 1.3, 35.98], [-13.09, 4.35, 33.6], [-11.48, 1.29, 33.6], [-10.85, 5.1, 32.91], [-7.96, 2.04, 32.91], [-8.61, 5.84, 32.23], [-10.2, 2.78, 32.23], [-11.48, 5.84, 29.84], [-13.08, 2.79, 29.85], [-7.97, 5.11, 29.23], [-10.82, 2.05, 29.22], [-10.18, 4.34, 28.47], [-8.6, 1.29, 28.49], [-1.54, 4.31, 48.58], [-17.25, 1.25, 48.58], [-16.64, 5.07, 47.82], [-13.7, 2.0, 47.82], [-14.37, 5.8, 47.21], [-15.97, 2.73, 47.21], [-17.26, 5.83, 44.83], [-1.55, 2.78, 44.83], [-13.73, 5.1, 44.17], [-16.62, 2.04, 44.17], [-15.98, 4.35, 43.48], [-14.37, 1.3, 43.48], [-1.55, 4.35, 41.11], [-17.25, 1.29, 41.1], [-16.62, 5.1, 40.41], [-13.73, 2.04, 40.42], [-14.37, 5.85, 39.73], [-15.98, 2.79, 39.73], [-17.25, 5.84, 37.35], [-1.55, 2.79, 37.35], [-13.73, 5.1, 36.66], [-16.62, 2.04, 36.67], [-15.98, 4.35, 35.97], [-14.37, 1.3, 35.98], [-1.55, 4.35, 33.6], [-17.25, 1.29, 33.6], [-16.62, 5.1, 32.91], [-13.73, 2.04, 32.91], [-14.38, 5.84, 32.23], [-15.97, 2.78, 32.23], [-17.26, 5.84, 29.85], [-1.55, 2.78, 29.86], [-13.74, 5.11, 29.24], [-16.6, 2.04, 29.24], [-15.95, 4.33, 28.5], [-14.39, 1.29, 28.5]], "largest_force_eV_per_A": 0.04}, "notes_on_the_results": {"warnings": ["Alone, the slab of PdSe₂ has states deep in its gap, as a face that isn't fully reconstructed does. Its bare levels, the dipole and the work may therefore be far from a real surface's, and so may the line-up where the crystals hardly bond.", "The joined cell has next to no gap in r²SCAN, so the offsets depend on how the states there are filled.", "The comparison with measurements had no search of the whole zone, and took every spin–orbit shift from r²SCAN, so it doesn't test how the edges of PdSe₂ are found here."]}, "run_times": ["structure search with the learned potential PET-MAD and D3 (144 atoms): 221 s on 16 vCPUs (Intel Xeon).", "r²SCAN+rVV10 potentials and edges of a bulk crystal in our DFT code, 2 runs (1 to 12 atoms): 4 to 7 s each on 16 vCPUs (AMD EPYC).", "HSE06 band edges of a bulk crystal in our DFT code, 2 runs (1 to 12 atoms): 6 to 19 s each on 16 vCPUs (AMD EPYC).", "r²SCAN+rVV10 relaxation of a slab in our DFT code, 3 runs (36 to 144 atoms): 48 to 1,096 s each on 16 vCPUs (Intel Xeon).", "r²SCAN+rVV10 single point of a slab in our DFT code, 3 runs (36 to 144 atoms): 38 to 534 s each on 16 vCPUs (Intel Xeon).", "HSE06 band edges of Xe, at listed points and over the zone, in our DFT code (1 atoms): 8 s on 16 vCPUs (Intel Xeon).", "HSE06 band edges of PdSe₂, at listed points and over the zone, in our DFT code (12 atoms): 21 s on 16 vCPUs (AMD EPYC).", "HSE06 band edges of PdSe₂ over the zone, without and with spin–orbit coupling, each started from r²SCAN, in our DFT code (12 atoms): 339 s on 16 vCPUs (Intel Xeon)."]}